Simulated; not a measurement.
{"material": "Ia-3 Y₂O₃(110) on F-43m CdSe(110)", "family": "junctions of semiconductors and insulators", "design": {"substrate": "CdSe F-43m", "film": "Y2O3", "fit": 1}, "method": "One abrupt interface between two stoichiometric slabs in vacuum, at 0 K, with the film strained to the substrate. Indices are on the axes of each space group's standard setting. Each crystal was relaxed beforehand in r²SCAN+rVV10 in VASP. The learned potential PET-MAD ranked its faces and endings, and with D3 chose the arrangement, and but for magnetic metals and some other magnets set the film's thinning and inner displacements and each slab's far face, which DFT holds as they are. r²SCAN+rVV10 in our DFT code (PAW, 480 eV, dipole correction) relaxed up to 6 Å on each side of the interface, and the same atoms of each slab alone, for up to three pairs of endings. The values are those of the pair with the highest work of separation less the cost of its two cuts, which is the potential's less what the bare slabs gain in DFT. Band edges are those of the unstrained bulk crystals in HSE06, plus any spin–orbit shift from r²SCAN in VASP, lined up by the atoms' potentials in each slab's middle, and followed to the interface along any field there.", "check_against_measurements": {"summary": "The valence offsets were compared with published measurements on 103 pairs, whatever face was measured, and the conduction offsets on 40, many of them derived from measured gaps. They were 0.91 and 0.93 eV off (root mean square). Half of the valence offsets were within 0.38 eV, but 19 missed by over 1 eV, and the worst by 3.9 eV. Sorted afterwards, those with a face that is said to be made neutral by a partly filled plane, or with a warning of a field, did no better than predicting no change, and those with a gap of over 6 eV were about 1.2 eV off. The work and the dipole are unchecked. About a fifth of the library was added after this comparison: most of its magnets, ordered alloys and semimetals, every crystal of over 24 atoms, and those with Pr, Nd or a noble gas.", "properties": {"valence offset": {"bar": "missed, with a mean error in a change of 0.92 eV, against a bar of 0.35 and 1.76 for predicting no change", "least_change_taken_as_resolved": "0.95 eV"}, "conduction offset": {"bar": "missed, with a mean error in a change of 0.70 eV, against a bar of 0.35 and 1.42 for predicting no change", "least_change_taken_as_resolved": "0.95 eV"}}}, "known_limit": "Our DFT code often warns that a k-mesh, which is shifted off Γ, lacks the crystal's symmetry. For 107 bulk crystals with that warning, the HSE06 gaps were within 0.1 eV of VASP's. Its effect on the slabs is untested.", "warnings": ["Only those faces of Y₂O₃ that have small cells were tried, so it may have one of lower energy.", "Nothing tests how far the two crystals would react in time, or whether this interface could be grown. Other faces, endings or oxygen contents can give very different values."], "caution": "Some of these results are doubtful; see the notes after them.", "substrate": {"formula": "CdSe", "space_group": "F-43m", "lattice_lengths_A": [6.111, 6.111, 6.111], "face": "(110)", "cells_in_the_ending": 1, "outer_planes_before_relaxing": "CdSe, CdSe at 2.2 Å", "on_the_relaxed_bare_face": "each element's outermost atom lies at a depth of 0.0 Å for Se and 0.7 Å for Cd", "hse06_gap_eV": 1.39, "r2scan_rvv10_gap_without_spin_orbit_coupling_eV": 1.01, "spin_orbit_coupling_included": true, "bare_ionisation_energy_eV": 6.18, "bare_electron_affinity_eV": 4.79}, "film": {"formula": "Y2O3", "space_group": "Ia-3", "lattice_lengths_A": [10.585, 10.585, 10.585], "face": "(110)", "cells_in_the_ending": 1, "outer_planes_before_relaxing": "Y₃O₃, YO₃ at 0.4 Å, YO₃ at 1.9 Å, Y₃O₂ at 2.2 Å", "on_the_relaxed_bare_face": "each element's outermost atom lies at a depth of 0.0 Å for O and 0.1 Å for Y", "note": "The lattice lengths are the unstrained crystal's, and the bare levels the strained film's.", "hse06_gap_eV": 5.68, "r2scan_rvv10_gap_without_spin_orbit_coupling_eV": 4.61, "spin_orbit_coupling_included": true, "bare_ionisation_energy_eV": 5.93, "bare_electron_affinity_eV": 0.25}, "fit": "2 cells of Y₂O₃(110) on 6 of CdSe(110), with [001] along [1-1-1], in 158.4 Å² and 332 atoms; the film is strained by +0.0% and +0.0% in the plane and +0.1% along its normal", "values": {"valence_offset_eV": -1.21, "conduction_offset_eV": 3.07, "work_of_separation_J_per_m2": 0.65, "shortest_distance_across_A": 2.2, "interface_dipole_eV": -1.47, "alignment": "straddling (type I), with the lower conduction edge in CdSe and the higher valence edge in CdSe"}, "standard_errors": {}, "definitions": {"valence_offset_eV": "The film's valence edge less the substrate's.", "conduction_offset_eV": "The film's conduction edge less the substrate's.", "work_of_separation_J_per_m2": "The energy to part the interface into two relaxed slabs, with the film still strained.", "shortest_distance_across_A": "The shortest distance between an atom of the substrate and one of the film.", "interface_dipole_eV": "How far joining raises the film's levels against the substrate's, from where a common vacuum level puts them."}, "search": ["the learned potential PET-MAD, with D3's dispersion, relaxed 64 placings of 2 pairs of endings, and has a work of separation of 0.71 J/m² for this one", "CdSe ends, before relaxing and in one cell of its face, in CdSe, CdSe at 2.2 Å", "Y₂O₃ ends, before relaxing and in one cell of its face, in Y₃O₃, YO₃ at 0.4 Å, YO₃ at 1.9 Å, Y₃O₂ at 2.2 Å"], "other_endings": ["in the same DFT with Y₂O₃ ending in YO₃, Y₃O₂ at 0.4 Å, O at 0.6 Å, Y₃O₃ at 2.1 Å, which ranks 0.05 J/m² behind: valence offset −1.12 eV, conduction offset +3.17 eV, dipole −1.21 eV and work of separation 0.59 J/m², with a bare ionisation energy of 6.10 eV for Y₂O₃ and O–Cd nearest across (its joined cell's furthest atom, of Cd, moved 1.10 Å)"], "bonding": "shortest distance across 2.20 Å (O–Cd, the film's atom first); contacts within 1.17 times their covalent radii and 0.7 Å of both atoms' shortest: O–Cd 3.2 per nm² at 2.20–2.33 Å, Y–Se 5.0 per nm² at 2.91–3.43 Å, Y–Cd 0.6 per nm² at 3.53 Å", "structure": {"cell_A": [[8.642, 6.111, 0.0], [-8.642, 12.222, 0.0], [0.0, 0.0, 56.0]], "symbols": "Cd Se Cd Se Cd Se Cd Se Cd Se Cd Se Cd Se Cd Se Cd Se Cd Se Cd Se Cd Se Cd Se Cd Se Cd Se Cd Se Cd Se Cd Se Cd Se Cd Se Cd Se Cd Se Cd Se Cd Se Cd Se Cd Se Cd Se Cd Se Cd Se Cd Se Cd Se Cd Se Cd Se Cd Se Cd Se Cd Se Cd Se Cd Se Cd Se Cd Se Cd Se Cd Se Cd Se Cd Se Cd Se Cd Se Cd Se Cd Se Cd Se Cd Se Cd Se Cd Se Cd Se Cd Se Cd Se Cd Se Cd Se Cd Se Cd Se Cd Se Cd Se Cd Se Cd Se Cd Se Cd Se Cd Se O Y O O Y Y O O Y O Y O O O Y Y O O O Y O Y O O Y Y O O Y O Y O O O Y Y O O O Y O Y O O Y Y O O Y O Y O O O Y Y O O O Y O Y O O Y Y O O Y O Y O O O Y Y O O O Y O Y O O Y Y O O Y O Y O O O Y Y O O O Y O Y O O Y Y O O Y O Y O O O Y Y O O O Y O Y O O Y Y O O Y O Y O O O Y Y O O O Y O Y O O Y Y O O Y O Y O O O Y Y O O O Y O Y O O Y Y O O Y O Y O O O Y Y O O O Y O Y O O Y Y O O Y O Y O O O Y Y O O O Y", "substrate_atoms": 132, "positions_from_the_learned_potential_A": [[-4.32, 6.59, 8.12], [-2.15, 7.8, 7.39], [-2.16, 9.18, 9.61], [-4.32, 10.71, 9.78], [-4.32, 6.15, 11.94], [-2.16, 7.68, 11.85], [-2.16, 9.17, 14.04], [-4.32, 10.69, 14.04], [4.32, 12.22, 16.2], [-2.16, 7.64, 16.2], [-2.16, 9.17, 18.36], [-4.32, 10.69, 18.36], [4.32, 12.22, 20.52], [-2.16, 7.64, 20.52], [-2.16, 9.17, 22.68], [-4.32, 10.69, 22.68], [-4.4, 6.36, 24.58], [-2.18, 7.74, 24.94], [-2.3, 9.25, 27.19], [-4.31, 10.95, 27.32], [-4.15, 6.3, 28.0], [-2.25, 7.48, 29.21], [-4.32, 12.7, 8.12], [-2.15, 13.91, 7.39], [-2.16, 15.29, 9.61], [4.32, 4.6, 9.78], [-4.32, 12.26, 11.94], [-2.16, 13.8, 11.85], [-2.16, 15.28, 14.04], [4.32, 4.58, 14.04], [-4.32, 12.22, 16.2], [-2.16, 13.75, 16.2], [-2.16, 15.28, 18.36], [4.32, 4.58, 18.36], [-4.32, 12.22, 20.52], [-2.16, 13.75, 20.52], [-2.16, 15.28, 22.68], [4.32, 4.58, 22.68], [-4.31, 12.2, 24.91], [-2.16, 13.76, 24.87], [-2.14, 15.23, 27.06], [4.33, 4.52, 27.23], [-4.76, 12.03, 29.82], [-2.05, 13.61, 29.18], [0.0, 0.48, 8.12], [2.17, 1.69, 7.39], [2.17, 3.07, 9.61], [0.0, 4.6, 9.78], [0.01, 0.04, 11.94], [2.16, 1.57, 11.85], [2.16, 3.06, 14.04], [-0.0, 4.58, 14.04], [0.0, 0.0, 16.2], [-6.48, 13.75, 16.2], [2.16, 3.06, 18.36], [-0.0, 4.58, 18.36], [-0.0, 0.0, 20.52], [2.16, 1.53, 20.52], [2.16, 3.06, 22.68], [-0.0, 4.58, 22.68], [-8.6, 12.17, 24.88], [-6.47, 13.75, 24.89], [2.17, 2.89, 27.17], [0.12, 4.62, 27.03], [8.19, 6.62, 29.0], [1.93, 1.61, 29.47], [0.0, 6.59, 8.12], [2.17, 7.8, 7.39], [2.17, 9.18, 9.61], [0.0, 10.71, 9.78], [0.01, 6.15, 11.94], [2.16, 7.68, 11.85], [2.16, 9.17, 14.04], [0.0, 10.69, 14.04], [0.0, 6.11, 16.2], [2.16, 7.64, 16.2], [2.16, 9.17, 18.36], [0.0, 10.69, 18.36], [0.0, 6.11, 20.52], [2.16, 7.64, 20.52], [2.16, 9.17, 22.68], [0.0, 10.69, 22.68], [-0.05, 6.12, 24.84], [2.18, 7.5, 24.72], [2.12, 8.96, 26.87], [-0.0, 10.57, 26.91], [0.07, 6.27, 29.12], [2.27, 7.75, 29.12], [0.0, 12.7, 8.12], [2.17, 13.91, 7.39], [-6.48, 9.18, 9.61], [0.0, 16.82, 9.78], [0.01, 12.26, 11.94], [2.16, 13.8, 11.85], [2.16, 15.28, 14.04], [-0.0, 16.8, 14.04], [0.0, 12.22, 16.2], [2.16, 13.75, 16.2], [2.16, 15.28, 18.36], [-0.0, 16.8, 18.36], [0.0, 12.22, 20.52], [2.16, 13.75, 20.52], [2.16, 15.28, 22.68], [-0.0, 16.8, 22.68], [-0.01, 12.22, 24.8], [2.06, 13.9, 24.91], [-6.46, 9.5, 27.0], [-0.1, 16.93, 27.18], [0.2, 12.65, 28.42], [2.43, 13.76, 28.85], [4.33, 6.59, 8.12], [6.49, 7.8, 7.39], [-2.16, 3.07, 9.61], [4.32, 10.71, 9.78], [4.33, 6.15, 11.94], [6.49, 7.68, 11.85], [-2.16, 3.06, 14.04], [4.32, 10.69, 14.04], [4.32, 6.11, 16.2], [6.48, 7.64, 16.2], [-2.16, 3.06, 18.36], [4.32, 10.69, 18.36], [4.32, 6.11, 20.52], [6.48, 7.64, 20.52], [-2.16, 3.06, 22.68], [4.32, 10.69, 22.68], [4.32, 5.94, 24.97], [6.48, 7.49, 24.72], [-2.04, 3.26, 26.5], [4.23, 10.52, 26.39], [4.62, 6.31, 29.21], [6.23, 8.28, 28.83], [-0.27, 8.05, 48.61], [1.64, 3.09, 48.43], [1.89, 5.25, 48.55], [5.75, 7.69, 48.39], [-0.3, 5.91, 48.24], [4.03, 8.94, 48.22], [2.14, 10.09, 48.35], [-2.46, 15.56, 48.04], [-2.27, 8.66, 48.07], [-0.35, 3.59, 48.01], [0.91, 8.79, 46.9], [5.07, 9.95, 46.67], [2.73, 3.34, 46.61], [3.06, 7.9, 46.62], [2.66, 5.67, 46.51], [-1.69, 11.74, 46.59], [4.86, 5.31, 46.37], [0.51, 6.56, 46.33], [-1.13, 9.57, 46.37], [-3.67, 15.24, 46.26], [-0.34, 12.62, 44.96], [3.84, 9.11, 44.84], [1.59, 9.7, 44.88], [-2.16, 6.65, 44.69], [-2.48, 8.91, 44.62], [1.82, 2.79, 44.6], [5.83, 8.1, 44.56], [2.07, 5.05, 44.38], [-0.18, 5.65, 44.39], [-4.65, 14.33, 44.29], [-1.28, 11.76, 43.0], [4.8, 5.18, 42.92], [3.19, 8.23, 42.91], [-1.18, 9.44, 42.84], [1.03, 9.1, 42.75], [-3.29, 15.21, 42.75], [0.61, 6.9, 42.67], [0.93, 11.43, 42.6], [-1.41, 4.8, 42.59], [2.77, 6.04, 42.51], [4.07, 11.16, 41.2], [6.01, 6.04, 41.12], [-2.45, 11.43, 41.12], [1.69, 4.79, 40.96], [3.99, 8.9, 40.88], [-0.33, 5.84, 40.88], [-2.35, 6.9, 40.8], [1.78, 9.43, 40.64], [1.96, 11.76, 40.63], [3.9, 6.64, 40.56], [-3.44, 14.82, 39.25], [0.75, 6.9, 39.17], [-1.6, 9.43, 39.16], [-1.28, 4.79, 39.09], [-1.7, 11.76, 39.01], [2.63, 5.65, 39.01], [0.52, 11.42, 38.92], [4.79, 9.57, 38.85], [3.18, 3.46, 38.84], [0.61, 9.09, 38.76], [3.99, 6.52, 37.45], [-0.47, 6.04, 37.38], [-2.73, 15.81, 37.37], [2.15, 9.7, 37.22], [1.83, 2.79, 37.13], [-2.49, 8.9, 37.13], [1.51, 5.04, 37.05], [-2.26, 11.16, 36.9], [4.13, 8.71, 36.89], [-0.34, 8.23, 36.81], [3.05, 5.68, 35.5], [0.45, 11.28, 35.43], [-1.14, 5.13, 35.43], [3.15, 3.32, 35.39], [-3.3, 15.24, 35.23], [1.05, 9.08, 35.26], [4.95, 9.95, 35.21], [5.28, 5.33, 35.02], [2.92, 7.88, 35.16], [-1.56, 12.19, 35.05], [-0.14, 8.01, 33.65], [1.72, 2.93, 33.68], [1.81, 5.25, 33.71], [6.03, 7.84, 33.39], [-0.35, 5.79, 33.39], [3.99, 8.97, 33.34], [1.95, 9.95, 33.29], [-2.58, 15.56, 33.04], [-2.29, 8.76, 33.12], [-0.39, 3.53, 33.03], [0.95, 8.59, 31.81], [5.2, 10.1, 31.79], [2.98, 3.36, 31.98], [2.96, 7.56, 32.13], [2.57, 5.54, 31.66], [-1.67, 11.77, 31.64], [4.84, 5.22, 31.12], [0.44, 6.24, 31.32], [-0.86, 9.81, 31.5], [-3.75, 15.15, 31.28], [-0.27, 17.22, 48.61], [1.64, 12.25, 48.43], [1.89, 14.42, 48.55], [-2.89, 10.74, 48.39], [-0.3, 15.07, 48.24], [-4.62, 11.99, 48.22], [-6.5, 13.14, 48.35], [-2.46, 6.39, 48.04], [6.37, 5.61, 48.07], [-0.35, 12.75, 48.01], [-7.73, 11.84, 46.9], [-3.57, 13.01, 46.67], [2.73, 12.5, 46.61], [-5.58, 10.96, 46.62], [-5.98, 8.73, 46.51], [-1.69, 2.58, 46.59], [-3.79, 8.36, 46.37], [0.51, 15.72, 46.33], [7.51, 6.51, 46.37], [-3.67, 6.07, 46.26], [-0.34, 3.45, 44.96], [-4.8, 12.17, 44.84], [-7.05, 12.76, 44.88], [-2.16, 15.82, 44.69], [6.16, 5.85, 44.62], [1.82, 11.96, 44.6], [-2.81, 11.16, 44.56], [2.07, 14.22, 44.38], [-0.18, 14.82, 44.39], [3.99, 11.27, 44.29], [-1.28, 2.6, 43.0], [-3.84, 8.23, 42.92], [-5.45, 11.29, 42.91], [7.46, 6.38, 42.84], [-7.61, 12.15, 42.75], [-3.29, 6.04, 42.75], [0.61, 16.07, 42.67], [0.93, 2.26, 42.6], [-1.41, 13.96, 42.59], [-5.87, 9.09, 42.51], [-4.57, 14.22, 41.2], [-2.63, 9.1, 41.12], [6.19, 8.37, 41.12], [1.69, 13.96, 40.96], [-4.65, 11.96, 40.88], [-0.33, 15.01, 40.88], [-2.35, 16.06, 40.8], [-6.86, 12.49, 40.64], [1.96, 2.59, 40.63], [-4.74, 9.7, 40.56], [-3.44, 5.65, 39.25], [0.75, 16.06, 39.17], [7.04, 6.37, 39.16], [-1.28, 13.96, 39.09], [-1.7, 2.59, 39.01], [-6.01, 8.7, 39.01], [0.52, 2.26, 38.92], [-3.86, 12.63, 38.85], [3.18, 12.63, 38.84], [-8.03, 12.15, 38.76], [-4.65, 9.57, 37.45], [-0.47, 15.21, 37.38], [-2.73, 6.65, 37.37], [-6.5, 12.76, 37.22], [1.83, 11.96, 37.13], [6.15, 5.85, 37.13], [1.51, 14.21, 37.05], [6.38, 8.1, 36.9], [-4.51, 11.77, 36.89], [-0.34, 17.4, 36.81], [-5.57, 8.69, 35.5], [0.46, 2.1, 35.45], [-1.16, 14.37, 35.4], [3.14, 12.48, 35.35], [-3.29, 6.05, 35.28], [-7.63, 12.13, 35.26], [-3.73, 13.02, 35.16], [-3.34, 8.4, 35.12], [-5.74, 10.89, 35.1], [-1.56, 2.96, 35.03], [-0.31, 17.32, 33.67], [1.68, 12.14, 33.62], [1.81, 14.48, 33.69], [-2.61, 10.97, 33.47], [-0.34, 15.04, 33.32], [-4.68, 11.93, 33.35], [-6.68, 12.96, 33.34], [-2.5, 6.42, 33.21], [6.26, 5.66, 32.95], [-0.44, 12.78, 33.02], [-7.76, 11.71, 31.8], [-3.63, 12.94, 31.64], [2.79, 12.51, 31.81], [-5.63, 10.91, 31.54], [-6.05, 8.69, 31.61], [-1.73, 2.64, 31.61], [-3.91, 8.4, 31.82], [0.52, 15.72, 31.46], [7.64, 6.62, 31.29], [-3.79, 6.17, 31.49]], "relaxed_positions_A": [[-4.32, 6.59, 8.12], [-2.15, 7.8, 7.39], [-2.16, 9.18, 9.61], [-4.32, 10.71, 9.78], [-4.32, 6.15, 11.94], [-2.16, 7.68, 11.85], [-2.16, 9.17, 14.04], [-4.32, 10.69, 14.04], [4.32, 12.22, 16.2], [-2.16, 7.64, 16.2], [-2.16, 9.17, 18.36], [-4.32, 10.69, 18.36], [4.32, 12.22, 20.52], [-2.16, 7.64, 20.52], [-2.16, 9.17, 22.68], [-4.32, 10.69, 22.68], [-4.41, 6.36, 24.59], [-2.18, 7.73, 24.92], [-2.3, 9.24, 27.18], [-4.31, 10.94, 27.32], [-4.17, 6.32, 27.99], [-2.23, 7.47, 29.19], [-4.32, 12.7, 8.12], [-2.15, 13.91, 7.39], [-2.16, 15.29, 9.61], [4.32, 4.6, 9.78], [-4.32, 12.26, 11.94], [-2.16, 13.8, 11.85], [-2.16, 15.28, 14.04], [4.32, 4.58, 14.04], [-4.32, 12.22, 16.2], [-2.16, 13.75, 16.2], [-2.16, 15.28, 18.36], [4.32, 4.58, 18.36], [-4.32, 12.22, 20.52], [-2.16, 13.75, 20.52], [-2.16, 15.28, 22.68], [4.32, 4.58, 22.68], [-4.3, 12.19, 24.93], [-2.17, 13.76, 24.85], [-2.15, 15.23, 27.06], [4.33, 4.53, 27.22], [-4.75, 12.04, 29.86], [-2.09, 13.6, 29.15], [0.0, 0.48, 8.12], [2.17, 1.69, 7.39], [2.17, 3.07, 9.61], [0.0, 4.6, 9.78], [0.01, 0.04, 11.94], [2.16, 1.57, 11.85], [2.16, 3.06, 14.04], [0.0, 4.58, 14.04], [0.0, 0.0, 16.2], [-6.48, 13.75, 16.2], [2.16, 3.06, 18.36], [0.0, 4.58, 18.36], [0.0, 0.0, 20.52], [2.16, 1.53, 20.52], [2.16, 3.06, 22.68], [0.0, 4.58, 22.68], [-8.6, 12.17, 24.89], [-6.46, 13.74, 24.88], [2.19, 2.87, 27.16], [0.14, 4.61, 27.03], [8.18, 6.62, 29.02], [1.94, 1.6, 29.45], [0.0, 6.59, 8.12], [2.17, 7.8, 7.39], [2.17, 9.18, 9.61], [0.0, 10.71, 9.78], [0.01, 6.15, 11.94], [2.16, 7.68, 11.85], [2.16, 9.17, 14.04], [0.0, 10.69, 14.04], [0.0, 6.11, 16.2], [2.16, 7.64, 16.2], [2.16, 9.17, 18.36], [0.0, 10.69, 18.36], [0.0, 6.11, 20.52], [2.16, 7.64, 20.52], [2.16, 9.17, 22.68], [0.0, 10.69, 22.68], [-0.05, 6.12, 24.86], [2.18, 7.5, 24.71], [2.13, 8.98, 26.87], [-0.01, 10.57, 26.9], [0.09, 6.27, 29.13], [2.28, 7.76, 29.11], [0.0, 12.7, 8.12], [2.17, 13.91, 7.39], [-6.48, 9.18, 9.61], [0.0, 16.82, 9.78], [0.01, 12.26, 11.94], [2.16, 13.8, 11.85], [2.16, 15.28, 14.04], [0.0, 16.8, 14.04], [0.0, 12.22, 16.2], [2.16, 13.75, 16.2], [2.16, 15.28, 18.36], [0.0, 16.8, 18.36], [0.0, 12.22, 20.52], [2.16, 13.75, 20.52], [2.16, 15.28, 22.68], [0.0, 16.8, 22.68], [-0.02, 12.22, 24.81], [2.06, 13.9, 24.91], [-6.47, 9.5, 27.01], [-0.11, 16.93, 27.18], [0.17, 12.66, 28.4], [2.41, 13.76, 28.87], [4.33, 6.59, 8.12], [6.49, 7.8, 7.39], [-2.16, 3.07, 9.61], [4.32, 10.71, 9.78], [4.33, 6.15, 11.94], [6.49, 7.68, 11.85], [-2.16, 3.06, 14.04], [4.32, 10.69, 14.04], [4.32, 6.11, 16.2], [6.48, 7.64, 16.2], [-2.16, 3.06, 18.36], [4.32, 10.69, 18.36], [4.32, 6.11, 20.52], [6.48, 7.64, 20.52], [-2.16, 3.06, 22.68], [4.32, 10.69, 22.68], [4.32, 5.95, 24.97], [6.48, 7.5, 24.71], [-2.03, 3.25, 26.52], [4.24, 10.53, 26.4], [4.6, 6.33, 29.24], [6.23, 8.29, 28.84], [-0.26, 8.04, 48.63], [1.65, 3.08, 48.44], [1.9, 5.24, 48.56], [5.75, 7.68, 48.41], [-0.29, 5.9, 48.26], [4.03, 8.93, 48.23], [2.14, 10.08, 48.36], [-2.46, 15.55, 48.05], [-2.27, 8.66, 48.08], [-0.35, 3.58, 48.02], [0.92, 8.78, 46.91], [5.07, 9.94, 46.68], [2.73, 3.33, 46.62], [3.06, 7.89, 46.64], [2.66, 5.67, 46.52], [-1.69, 11.73, 46.61], [4.86, 5.3, 46.38], [0.51, 6.55, 46.34], [-1.13, 9.56, 46.38], [-3.67, 15.23, 46.28], [-0.34, 12.61, 44.97], [3.85, 9.1, 44.85], [1.6, 9.7, 44.89], [-2.16, 6.64, 44.7], [-2.48, 8.9, 44.63], [1.82, 2.78, 44.62], [5.83, 8.1, 44.57], [2.07, 5.04, 44.4], [-0.18, 5.64, 44.4], [-4.65, 14.32, 44.31], [-1.27, 11.75, 43.01], [4.8, 5.17, 42.93], [3.19, 8.22, 42.92], [-1.18, 9.43, 42.85], [1.03, 9.09, 42.77], [-3.29, 15.2, 42.77], [0.61, 6.89, 42.68], [0.93, 11.42, 42.61], [-1.41, 4.79, 42.6], [2.77, 6.03, 42.52], [4.07, 11.15, 41.21], [6.01, 6.03, 41.14], [-2.45, 11.42, 41.13], [1.69, 4.78, 40.97], [3.99, 8.89, 40.89], [-0.33, 5.84, 40.89], [-2.35, 6.89, 40.81], [1.79, 9.42, 40.65], [1.96, 11.75, 40.65], [3.9, 6.64, 40.57], [-3.43, 14.81, 39.26], [0.75, 6.89, 39.18], [-1.6, 9.42, 39.18], [-1.27, 4.78, 39.1], [-1.7, 11.75, 39.02], [2.63, 5.64, 39.02], [0.52, 11.41, 38.93], [4.79, 9.57, 38.86], [3.18, 3.45, 38.86], [0.61, 9.09, 38.77], [3.99, 6.51, 37.46], [-0.47, 6.03, 37.39], [-2.73, 15.81, 37.38], [2.15, 9.69, 37.23], [1.83, 2.78, 37.15], [-2.49, 8.89, 37.15], [1.51, 5.03, 37.07], [-2.26, 11.15, 36.91], [4.13, 8.7, 36.9], [-0.33, 8.22, 36.83], [3.06, 5.67, 35.52], [0.46, 11.28, 35.44], [-1.13, 5.12, 35.44], [3.15, 3.31, 35.4], [-3.3, 15.24, 35.25], [1.05, 9.07, 35.28], [4.96, 9.94, 35.22], [5.27, 5.32, 35.03], [2.92, 7.87, 35.16], [-1.56, 12.18, 35.07], [-0.13, 8.0, 33.67], [1.72, 2.92, 33.7], [1.8, 5.24, 33.73], [6.03, 7.83, 33.41], [-0.35, 5.78, 33.4], [3.99, 8.96, 33.37], [1.96, 9.94, 33.32], [-2.57, 15.55, 33.06], [-2.29, 8.75, 33.14], [-0.39, 3.52, 33.04], [0.96, 8.59, 31.83], [5.21, 10.09, 31.82], [2.99, 3.35, 32.01], [2.97, 7.56, 32.14], [2.58, 5.54, 31.7], [-1.67, 11.76, 31.65], [4.84, 5.22, 31.13], [0.46, 6.23, 31.33], [-0.86, 9.8, 31.52], [-3.75, 15.14, 31.31], [-0.26, 17.21, 48.63], [1.65, 12.24, 48.44], [1.9, 14.41, 48.56], [-2.89, 10.73, 48.41], [-0.29, 15.06, 48.26], [-4.61, 11.99, 48.23], [-6.5, 13.14, 48.36], [-2.46, 6.38, 48.05], [6.37, 5.6, 48.08], [-0.35, 12.74, 48.02], [-7.73, 11.83, 46.91], [-3.57, 13.0, 46.68], [2.73, 12.5, 46.62], [-5.58, 10.95, 46.64], [-5.98, 8.72, 46.52], [-1.69, 2.57, 46.61], [-3.78, 8.35, 46.38], [0.51, 15.71, 46.34], [7.51, 6.5, 46.38], [-3.67, 6.06, 46.28], [-0.34, 3.44, 44.97], [-4.8, 12.16, 44.85], [-7.05, 12.75, 44.89], [-2.16, 15.81, 44.7], [6.17, 5.84, 44.63], [1.82, 11.95, 44.62], [-2.81, 11.15, 44.57], [2.07, 14.21, 44.4], [-0.18, 14.81, 44.4], [3.99, 11.26, 44.31], [-1.27, 2.59, 43.01], [-3.84, 8.22, 42.93], [-5.45, 11.28, 42.92], [7.46, 6.37, 42.85], [-7.61, 12.15, 42.77], [-3.29, 6.03, 42.77], [0.61, 16.06, 42.68], [0.93, 2.25, 42.61], [-1.41, 13.95, 42.6], [-5.87, 9.09, 42.52], [-4.57, 14.21, 41.21], [-2.63, 9.09, 41.14], [6.19, 8.36, 41.13], [1.69, 13.95, 40.97], [-4.65, 11.95, 40.89], [-0.33, 15.0, 40.89], [-2.35, 16.05, 40.81], [-6.86, 12.48, 40.65], [1.96, 2.59, 40.65], [-4.74, 9.69, 40.57], [-3.43, 5.64, 39.26], [0.75, 16.05, 39.18], [7.05, 6.37, 39.18], [-1.27, 13.95, 39.1], [-1.7, 2.58, 39.02], [-6.01, 8.7, 39.02], [0.52, 2.25, 38.93], [-3.85, 12.62, 38.86], [3.18, 12.62, 38.86], [-8.03, 12.14, 38.77], [-4.65, 9.57, 37.46], [-0.47, 15.2, 37.39], [-2.73, 6.64, 37.38], [-6.49, 12.75, 37.23], [1.83, 11.95, 37.15], [6.15, 5.84, 37.15], [1.51, 14.2, 37.07], [6.38, 8.09, 36.91], [-4.51, 11.76, 36.9], [-0.33, 17.39, 36.83], [-5.57, 8.68, 35.52], [0.46, 2.09, 35.46], [-1.16, 14.36, 35.42], [3.15, 12.47, 35.36], [-3.28, 6.04, 35.29], [-7.63, 12.13, 35.29], [-3.72, 13.01, 35.17], [-3.34, 8.39, 35.13], [-5.74, 10.88, 35.11], [-1.56, 2.96, 35.05], [-0.31, 17.31, 33.69], [1.68, 12.13, 33.65], [1.81, 14.47, 33.72], [-2.61, 10.96, 33.48], [-0.34, 15.03, 33.36], [-4.68, 11.93, 33.38], [-6.68, 12.95, 33.36], [-2.5, 6.41, 33.22], [6.26, 5.65, 32.97], [-0.44, 12.78, 33.04], [-7.75, 11.7, 31.84], [-3.62, 12.93, 31.66], [2.8, 12.5, 31.84], [-5.63, 10.91, 31.56], [-6.05, 8.69, 31.64], [-1.74, 2.64, 31.63], [-3.9, 8.38, 31.82], [0.53, 15.71, 31.49], [7.65, 6.61, 31.29], [-3.79, 6.16, 31.5]], "largest_force_eV_per_A": 0.047}, "notes_on_the_results": {"warnings": ["The joined cell has rearranged, moving an atom of Cd in CdSe by 1.2 Å, and another search could end elsewhere."]}, "run_times": ["structure search with the learned potential PET-MAD and D3 (332 atoms): 1,427 s on 16 vCPUs (AMD EPYC).", "r²SCAN+rVV10 potentials and edges of a bulk crystal in our DFT code, 2 runs (2 to 40 atoms): 6 to 9 s each on 16 vCPUs (AMD EPYC, Intel Xeon).", "HSE06 band edges of a bulk crystal in our DFT code (2 atoms): 11 s on 16 vCPUs (Intel Xeon).", "HSE06 band edges of a bulk crystal in our DFT code (40 atoms): 12 s on 60 vCPUs (AMD EPYC).", "r²SCAN+rVV10 relaxation of a slab in our DFT code, 2 runs (332 atoms): 1,291 to 2,394 s each on 60 vCPUs (Intel Xeon).", "r²SCAN+rVV10 single point of a slab in our DFT code, 2 runs (332 atoms): 402 to 864 s each on 60 vCPUs (Intel Xeon).", "r²SCAN+rVV10 relaxation of a slab in our DFT code, 3 runs (132 to 200 atoms): 162 to 398 s each on 16 vCPUs (AMD EPYC, Intel Xeon).", "r²SCAN+rVV10 single point of a slab in our DFT code, 3 runs (132 to 200 atoms): 189 to 282 s each on 16 vCPUs (AMD EPYC, Intel Xeon)."]}